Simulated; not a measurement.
{"series": "The 180° wall on (010), with the tetragonal pattern kept and the polar layers in register, moving so that each oxygen stays within its own tetrahedron of cations, in Hf₀.₅Zr₀.₅O₂ (ordered, in planes that alternate along c), with a vacancy of O, with a charge of +2, at (0.25, 0.75, 0.25) of the non-polar parent's cell", "what_changes": "the biaxial strain", "about": "These values are gathered from the members' own records, and the series may have further members that aren't given here. A pair of members is compared in the methods that have both. The methods disagree on it if two put it in opposite orders, each by more than any stated margin, and it's otherwise too close to tell if one is within that margin. Signs are counted likewise. A percentage is null where the mean size is within the margin. Agreement between methods doesn't show that they're right.", "quantities": [{"quantity": "the defect's binding energy to the wall, in eV", "methods_and_checks": ["Plane-wave PAW DFT at 0 K in the DFT code. The structures are r²SCAN+rVV10's, and the other methods are single points on those, scaled to their own lattices. No measured binding energy was found. In cells of 1.5 to 2.25 times the area, those of 54 cases in wurtzites changed on average by 7% of their mean size (one more took another form), three in PbTiO₃ by 27% and nine in HfO₂ by 23%."], "members": [{"member": "0%", "note": "From 2 of its places all or part of the flat wall leant or moved, as it relaxed or in the search for lower forms. At its lowest place the wall is partway through a step. Holding it there costs more for a larger area, so the binding depends on the defects' spacing.", "r²SCAN+rVV10": 0.584, "r²SCAN": 0.502, "PBEsol": 0.523, "LDA": 0.619, "HSE06": 0.491}, {"member": "+1%", "note": "The potential steps by 0.03 V at the wall, and the periodic cell distorts that, which can move this charged defect's energies by about 0.03 eV. From 2 of its places all or part of the flat wall leant or moved, as it relaxed or in the search for lower forms. At its lowest place the wall is partway through a step. Holding it there costs more for a larger area, so the binding depends on the defects' spacing.", "r²SCAN+rVV10": 0.537, "r²SCAN": 0.468, "PBEsol": 0.485, "LDA": 0.557, "HSE06": 0.451}], "agreement": {"margin": 0.02, "all methods": {"on_each_member's_sign": {"agree": 2, "disagree": 0}, "on_each_pair's_order": {"agree": 1, "disagree": 0}}, "r²SCAN against r²SCAN+rVV10": {"on_each_member's_sign": {"agree": 2, "disagree": 0}, "on_each_pair's_order": {"agree": 1, "disagree": 0}, "mean_difference": -0.0755, "mean_absolute_difference_as_percent_of_the_mean_size": 13.5, "mean_absolute_difference_in_changes_between_members_as_percent_of_their_mean_size": 27.7}, "PBEsol against r²SCAN+rVV10": {"on_each_member's_sign": {"agree": 2, "disagree": 0}, "on_each_pair's_order": {"agree": 1, "disagree": 0}, "mean_difference": -0.0565, "mean_absolute_difference_as_percent_of_the_mean_size": 10.1, "mean_absolute_difference_in_changes_between_members_as_percent_of_their_mean_size": 19.1}, "LDA against r²SCAN+rVV10": {"on_each_member's_sign": {"agree": 2, "disagree": 0}, "on_each_pair's_order": {"agree": 1, "disagree": 0}, "mean_difference": 0.0275, "mean_absolute_difference_as_percent_of_the_mean_size": 4.9, "mean_absolute_difference_in_changes_between_members_as_percent_of_their_mean_size": 31.9}, "HSE06 against r²SCAN+rVV10": {"on_each_member's_sign": {"agree": 2, "disagree": 0}, "on_each_pair's_order": {"agree": 1, "disagree": 0}, "mean_difference": -0.0895, "mean_absolute_difference_as_percent_of_the_mean_size": 16.0, "mean_absolute_difference_in_changes_between_members_as_percent_of_their_mean_size": 14.9}}}, {"quantity": "the highest climb to pass the defect, in the harder direction, less the clean wall's barrier, in eV", "methods_and_checks": ["Plane-wave PAW DFT at 0 K in the DFT code. The structures are r²SCAN+rVV10's, and the other methods are single points on those, scaled to their own lattices. These barriers are for a periodic cell, and none has been checked against a measurement. In AlN eight defects' effects on one changed by 100% of their mean size, on average, in a cell of twice the area."], "members": [{"member": "0%", "note": "From 2 of its places all or part of the flat wall leant or moved, as it relaxed or in the search for lower forms. At its lowest place the wall is partway through a step. Holding it there costs more for a larger area, so the binding depends on the defects' spacing. Switching carries the defect along, and a wall that leaves it behind wasn't calculated. The LDA's value may leave out a well halfway through the step.", "r²SCAN+rVV10": 0.593, "r²SCAN": 0.515, "PBEsol": 0.523, "LDA": 0.621, "HSE06": 0.491}, {"member": "+1%", "note": "The potential steps by 0.03 V at the wall, and the periodic cell distorts that, which can move this charged defect's energies by about 0.03 eV. From 2 of its places all or part of the flat wall leant or moved, as it relaxed or in the search for lower forms. At its lowest place the wall is partway through a step. Holding it there costs more for a larger area, so the binding depends on the defects' spacing. Switching carries the defect along, and a wall that leaves it behind wasn't calculated. The LDA's value may leave out a well halfway through the step.", "r²SCAN+rVV10": 0.553, "r²SCAN": 0.49, "PBEsol": 0.492, "LDA": 0.562, "HSE06": 0.463}], "agreement": {"margin": 0.02, "all methods": {"on_each_member's_sign": {"agree": 2, "disagree": 0}, "on_each_pair's_order": {"agree": 1, "disagree": 0}}, "r²SCAN against r²SCAN+rVV10": {"on_each_member's_sign": {"agree": 2, "disagree": 0}, "on_each_pair's_order": {"agree": 1, "disagree": 0}, "mean_difference": -0.0705, "mean_absolute_difference_as_percent_of_the_mean_size": 12.3, "mean_absolute_difference_in_changes_between_members_as_percent_of_their_mean_size": 37.5}, "PBEsol against r²SCAN+rVV10": {"on_each_member's_sign": {"agree": 2, "disagree": 0}, "on_each_pair's_order": {"agree": 1, "disagree": 0}, "mean_difference": -0.0655, "mean_absolute_difference_as_percent_of_the_mean_size": 11.4, "mean_absolute_difference_in_changes_between_members_as_percent_of_their_mean_size": 22.5}, "LDA against r²SCAN+rVV10": {"on_each_member's_sign": {"agree": 2, "disagree": 0}, "on_each_pair's_order": {"agree": 1, "disagree": 0}, "mean_difference": 0.0185, "mean_absolute_difference_as_percent_of_the_mean_size": 3.2, "mean_absolute_difference_in_changes_between_members_as_percent_of_their_mean_size": 47.5}, "HSE06 against r²SCAN+rVV10": {"on_each_member's_sign": {"agree": 2, "disagree": 0}, "on_each_pair's_order": {"agree": 1, "disagree": 0}, "mean_difference": -0.096, "mean_absolute_difference_as_percent_of_the_mean_size": 16.8, "mean_absolute_difference_in_changes_between_members_as_percent_of_their_mean_size": 30.0}}}]}